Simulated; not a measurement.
{"material": "I-42d AgGaSe₂(101) on F-43m SiC(110)", "family": "junctions of semiconductors and insulators", "design": {"substrate": "SiC", "film": "AgGaSe2", "fit": 1}, "method": "One abrupt interface between two stoichiometric slabs in vacuum, at 0 K, with the film strained to the substrate. Indices are on the axes of each space group's standard setting. Each crystal was relaxed beforehand in r²SCAN+rVV10 in VASP. The learned potential PET-MAD ranked its faces and endings, and with D3 chose the arrangement, and but for magnetic metals and some other magnets set the film's thinning and inner displacements and each slab's far face, which DFT holds as they are. r²SCAN+rVV10 in our DFT code (PAW, 480 eV, dipole correction) relaxed up to 6 Å on each side of the interface, and the same atoms of each slab alone, for up to three pairs of endings. The values are those of the pair with the highest work of separation less the cost of its two cuts, which is the potential's less what the bare slabs gain in DFT. Band edges are those of the unstrained bulk crystals in HSE06, plus any spin–orbit shift from r²SCAN in VASP, lined up by the atoms' potentials in each slab's middle, and followed to the interface along any field there.", "check_against_measurements": {"summary": "The valence offsets were compared with published measurements on 103 pairs, whatever face was measured, and the conduction offsets on 40, many of them derived from measured gaps. They were 0.91 and 0.93 eV off (root mean square). Half of the valence offsets were within 0.38 eV, but 19 missed by over 1 eV, and the worst by 3.9 eV. Sorted afterwards, those with a face that is said to be made neutral by a partly filled plane, or with a warning of a field, did no better than predicting no change, and those with a gap of over 6 eV were about 1.2 eV off. The work and the dipole are unchecked. About a fifth of the library was added after this comparison: most of its magnets, ordered alloys and semimetals, every crystal of over 24 atoms, and those with Pr, Nd or a noble gas.", "properties": {"valence offset": {"bar": "missed, with a mean error in a change of 0.92 eV, against a bar of 0.35 and 1.76 for predicting no change", "least_change_taken_as_resolved": "0.95 eV"}, "conduction offset": {"bar": "missed, with a mean error in a change of 0.70 eV, against a bar of 0.35 and 1.42 for predicting no change", "least_change_taken_as_resolved": "0.95 eV"}}}, "known_limit": "Our DFT code often warns that a k-mesh, which is shifted off Γ, lacks the crystal's symmetry. For 107 bulk crystals with that warning, the HSE06 gaps were within 0.1 eV of VASP's. Its effect on the slabs is untested.", "warnings": ["Nothing tests how far the two crystals would react in time, or whether this interface could be grown. Other faces, endings or oxygen contents can give very different values."], "caution": "Some of these results are doubtful; see the notes after them.", "substrate": {"formula": "SiC", "space_group": "F-43m", "lattice_lengths_A": [4.35, 4.35, 4.35], "face": "(110)", "cells_in_the_ending": 1, "outer_planes_before_relaxing": "SiC, SiC at 1.5 Å", "on_the_relaxed_bare_face": "each element's outermost atom lies at a depth of 0.0 Å for C and 0.2 Å for Si", "hse06_gap_eV": 2.22, "r2scan_rvv10_gap_without_spin_orbit_coupling_eV": 1.68, "spin_orbit_coupling_included": false, "bare_ionisation_energy_eV": 6.71, "bare_electron_affinity_eV": 4.49}, "film": {"formula": "AgGaSe2", "space_group": "I-42d", "lattice_lengths_A": [5.982, 5.982, 10.955], "face": "(101)", "cells_in_the_ending": 1, "outer_planes_before_relaxing": "Se, Ga at 0.5 Å, Se at 1.2 Å, Ga at 1.8 Å", "on_the_relaxed_bare_face": "each element's outermost atom lies at a depth of 0.0 Å for Se, 1.1 Å for Ga and 2.8 Å for Ag", "note": "The lattice lengths are the unstrained crystal's, and the bare levels the strained film's.", "hse06_gap_eV": 1.39, "r2scan_rvv10_gap_without_spin_orbit_coupling_eV": 0.83, "spin_orbit_coupling_included": true, "bare_ionisation_energy_eV": 6.05, "bare_electron_affinity_eV": 4.66}, "fit": "2 cells of AgGaSe₂(101) on 6 of SiC(110), with [010] along [1-10], in 80.3 Å² and 224 atoms; the film is strained by +4.6% and +2.9% in the plane and −3.7% along its normal", "values": {"valence_offset_eV": 0.44, "conduction_offset_eV": -0.4, "work_of_separation_J_per_m2": 1.28, "shortest_distance_across_A": 1.99, "interface_dipole_eV": -0.23, "alignment": "straddling (type I), with the lower conduction edge in AgGaSe₂ and the higher valence edge in AgGaSe₂"}, "standard_errors": {}, "definitions": {"valence_offset_eV": "The film's valence edge less the substrate's.", "conduction_offset_eV": "The film's conduction edge less the substrate's.", "work_of_separation_J_per_m2": "The energy to part the interface into two relaxed slabs, with the film still strained.", "shortest_distance_across_A": "The shortest distance between an atom of the substrate and one of the film.", "interface_dipole_eV": "How far joining raises the film's levels against the substrate's, from where a common vacuum level puts them."}, "search": ["the learned potential PET-MAD, with D3's dispersion, relaxed 32 placings of 2 pairs of endings, and has a work of separation of 1.23 J/m² for this one", "SiC ends, before relaxing and in one cell of its face, in SiC, SiC at 1.5 Å", "AgGaSe₂ ends, before relaxing and in one cell of its face, in Se, Ga at 0.5 Å, Se at 1.2 Å, Ga at 1.8 Å"], "other_endings": ["in the same DFT with AgGaSe₂ ending in Ag, Se at 0.7 Å, Ag at 1.3 Å, Se at 2.1 Å, which ranks 0.16 J/m² behind: valence offset +0.70 eV, conduction offset −0.13 eV, dipole −0.18 eV and work of separation 1.12 J/m², with a bare ionisation energy of 5.83 eV for AgGaSe₂ and Ag–C nearest across (its joined cell's furthest atom, of Ag, moved 1.95 Å; less sure, for a rearranged joined cell and a rearranged bare slab)"], "bonding": "shortest distance across 1.99 Å (Ga–C, the film's atom first); contacts within 1.17 times their covalent radii and 0.7 Å of both atoms' shortest: Ga–C 3.7 per nm² at 1.99–2.25 Å, Se–C 1.2 per nm² at 2.04 Å, Se–Si 5.0 per nm² at 2.33–2.63 Å, Ga–Si 2.5 per nm² at 2.38–2.65 Å", "structure": {"cell_A": [[6.152, 0.0, 0.0], [0.0, 13.051, 0.0], [0.0, 0.0, 56.0]], "symbols": "Si C Si C Si C Si C Si C Si C Si C Si C Si C Si C Si C Si C Si C Si C Si C Si C Si C Si C Si C Si C Si C Si C Si C Si C Si C Si C Si C Si C Si C Si C Si C Si C Si C Si C Si C Si C Si C Si C Si C Si C Si C Si C Si C Si C Si C Si C Si C Si C Si C Si C Si C Si C Si C Si C Si C Si C Si C Si C Si C Si C Si C Si C Si C Si C Si C Si C Si C Si C Si C Si C Si C Si C Ag Se Ag Se Ga Se Ga Se Ag Se Ag Se Ga Se Ga Se Ag Se Ag Se Ga Se Ga Se Ag Se Ag Se Ga Se Ga Se Ag Se Ag Se Ga Se Ga Se Ag Se Ag Se Ga Se Ga Se Ag Se Ag Se Ga Se Ga Se Ag Se Ag Se Ga Se Ga Se Ag Se Ag Se Ga Se Ga Se Ag Se Ag Se Ga Se Ga Se", "substrate_atoms": 144, "positions_from_the_learned_potential_A": [[1.53, 1.95, 6.96], [6.15, 1.13, 6.72], [6.15, 0.0, 8.19], [1.54, 3.29, 8.23], [1.54, 2.17, 9.8], [6.15, 1.08, 9.78], [6.15, 0.0, 11.32], [1.54, 3.27, 11.32], [1.54, 2.18, 12.86], [0.0, 1.09, 12.86], [0.0, 0.0, 14.39], [1.54, 3.26, 14.39], [1.54, 2.18, 15.93], [0.0, 1.09, 15.93], [0.0, 0.0, 17.47], [1.54, 3.26, 17.47], [1.54, 2.17, 18.99], [6.15, 1.08, 19.0], [0.0, 13.04, 20.53], [1.54, 3.26, 20.5], [1.54, 2.2, 22.06], [6.14, 1.11, 22.02], [6.09, 0.0, 23.51], [1.6, 3.32, 23.46], [1.53, 6.3, 6.96], [6.15, 5.48, 6.72], [6.15, 4.35, 8.19], [1.54, 7.64, 8.23], [1.54, 6.52, 9.8], [6.15, 5.43, 9.78], [6.15, 4.35, 11.32], [1.54, 7.62, 11.32], [1.54, 6.53, 12.86], [0.0, 5.44, 12.86], [0.0, 4.35, 14.39], [1.54, 7.61, 14.39], [1.54, 6.53, 15.93], [0.0, 5.44, 15.93], [0.0, 4.35, 17.47], [1.54, 7.61, 17.47], [1.54, 6.53, 19.0], [0.0, 5.45, 18.98], [0.01, 4.35, 20.49], [1.55, 7.62, 20.55], [1.57, 6.48, 22.07], [0.02, 5.45, 21.99], [0.13, 4.36, 23.53], [1.46, 7.57, 23.6], [1.53, 10.65, 6.96], [6.15, 9.83, 6.72], [6.15, 8.7, 8.19], [1.54, 11.99, 8.23], [1.54, 10.87, 9.8], [6.15, 9.79, 9.78], [6.15, 8.7, 11.32], [1.54, 11.97, 11.32], [1.54, 10.88, 12.86], [0.0, 9.79, 12.86], [0.0, 8.7, 14.39], [1.54, 11.96, 14.39], [1.54, 10.88, 15.93], [0.0, 9.79, 15.93], [0.0, 8.7, 17.47], [1.54, 11.96, 17.47], [1.55, 10.88, 19.01], [0.0, 9.8, 19.0], [6.15, 8.7, 20.51], [1.54, 11.95, 20.55], [1.51, 10.92, 22.15], [6.12, 9.86, 22.07], [6.15, 8.53, 23.27], [1.42, 12.06, 23.57], [4.61, 1.95, 6.96], [3.07, 1.13, 6.72], [3.08, 0.0, 8.19], [4.61, 3.29, 8.23], [4.61, 2.17, 9.8], [3.07, 1.08, 9.78], [3.08, 0.0, 11.32], [4.61, 3.27, 11.32], [4.61, 2.18, 12.86], [3.08, 1.09, 12.86], [3.08, 0.0, 14.39], [4.61, 3.26, 14.39], [4.61, 2.18, 15.93], [3.08, 1.09, 15.93], [3.08, 0.0, 17.47], [4.61, 3.26, 17.47], [4.61, 2.17, 18.99], [3.08, 1.08, 19.01], [3.07, 13.05, 20.55], [4.61, 3.27, 20.52], [4.63, 2.17, 22.02], [3.08, 1.13, 22.09], [2.92, 13.03, 23.56], [4.79, 3.23, 23.57], [4.61, 6.3, 6.96], [3.07, 5.48, 6.72], [3.08, 4.35, 8.19], [4.61, 7.64, 8.23], [4.61, 6.52, 9.8], [3.07, 5.43, 9.78], [3.08, 4.35, 11.32], [4.61, 7.62, 11.32], [4.61, 6.53, 12.86], [3.08, 5.44, 12.86], [3.08, 4.35, 14.39], [4.61, 7.61, 14.39], [4.61, 6.53, 15.93], [3.08, 5.44, 15.93], [3.08, 4.35, 17.47], [4.61, 7.61, 17.47], [4.61, 6.53, 19.0], [3.08, 5.44, 19.02], [3.08, 4.34, 20.56], [4.61, 7.62, 20.54], [4.64, 6.5, 22.06], [3.14, 5.41, 22.18], [3.14, 4.17, 23.72], [4.68, 7.58, 23.62], [4.61, 10.65, 6.96], [3.07, 9.83, 6.72], [3.08, 8.7, 8.19], [4.61, 11.99, 8.23], [4.61, 10.87, 9.8], [3.07, 9.79, 9.78], [3.08, 8.7, 11.32], [4.61, 11.97, 11.32], [4.61, 10.88, 12.86], [3.08, 9.79, 12.86], [3.08, 8.7, 14.39], [4.61, 11.96, 14.39], [4.61, 10.88, 15.93], [3.08, 9.79, 15.93], [3.08, 8.7, 17.47], [4.61, 11.96, 17.47], [4.61, 10.88, 19.02], [3.08, 9.79, 19.02], [3.07, 8.71, 20.57], [4.6, 11.95, 20.58], [4.56, 10.89, 22.15], [3.04, 9.77, 22.18], [3.05, 8.52, 23.65], [4.52, 12.06, 23.66], [3.76, 8.86, 48.75], [4.9, 0.92, 49.28], [0.47, 12.6, 47.9], [5.59, 10.08, 47.59], [0.9, 8.09, 47.19], [2.63, 12.65, 46.48], [3.9, 10.63, 45.89], [2.37, 8.81, 45.35], [0.74, 0.19, 44.68], [5.27, 11.24, 43.98], [0.73, 9.23, 43.29], [2.38, 0.57, 42.6], [3.89, 11.75, 42.07], [2.61, 9.74, 41.46], [0.81, 1.2, 40.85], [5.45, 12.38, 40.31], [0.74, 10.25, 39.62], [5.27, 8.24, 38.93], [3.8, 12.76, 38.23], [2.38, 10.62, 37.54], [3.89, 8.75, 37.01], [5.68, 0.22, 36.4], [0.81, 11.26, 35.79], [5.45, 9.39, 35.26], [3.81, 0.73, 34.57], [2.2, 11.77, 33.88], [3.8, 9.76, 33.18], [5.45, 1.1, 32.49], [0.81, 12.28, 31.96], [5.68, 10.27, 31.35], [0.81, 8.26, 30.74], [2.37, 12.91, 30.21], [4.0, 10.95, 29.43], [2.37, 8.9, 29.03], [0.84, 0.45, 28.14], [5.75, 11.28, 27.39], [0.95, 9.29, 27.13], [2.63, 0.48, 26.01], [4.24, 11.52, 25.56], [3.02, 9.45, 25.76], [0.69, 2.34, 48.75], [1.82, 7.45, 49.28], [3.54, 6.08, 47.9], [2.51, 3.55, 47.59], [3.98, 1.57, 47.19], [5.71, 6.13, 46.48], [0.83, 4.11, 45.89], [5.44, 2.28, 45.35], [3.81, 6.72, 44.68], [2.2, 4.71, 43.98], [3.8, 2.71, 43.29], [5.45, 7.1, 42.6], [0.81, 5.23, 42.07], [5.68, 3.21, 41.46], [3.88, 7.73, 40.85], [2.37, 5.86, 40.31], [3.81, 3.72, 39.62], [2.2, 1.72, 38.93], [0.73, 6.23, 38.23], [5.45, 4.1, 37.54], [0.81, 2.23, 37.01], [2.61, 6.74, 36.4], [3.88, 4.73, 35.79], [2.37, 2.86, 35.26], [0.74, 7.25, 34.57], [5.27, 5.24, 33.88], [0.73, 3.24, 33.18], [2.38, 7.63, 32.49], [3.89, 5.76, 31.96], [2.61, 3.74, 31.35], [3.88, 1.73, 30.74], [5.45, 6.39, 30.21], [0.49, 4.1, 29.9], [5.16, 2.26, 28.71], [3.71, 6.9, 27.82], [3.08, 4.7, 26.07], [3.86, 2.49, 26.64], [0.09, 7.1, 27.03], [6.14, 6.38, 24.8], [5.63, 2.08, 25.02]], "relaxed_positions_A": [[1.53, 1.95, 6.96], [6.15, 1.13, 6.72], [6.15, 0.0, 8.19], [1.54, 3.29, 8.23], [1.54, 2.17, 9.8], [6.15, 1.08, 9.78], [6.15, 0.0, 11.32], [1.54, 3.27, 11.32], [1.54, 2.18, 12.86], [0.0, 1.09, 12.86], [0.0, 0.0, 14.39], [1.54, 3.26, 14.39], [1.54, 2.18, 15.93], [0.0, 1.09, 15.93], [0.0, 0.0, 17.47], [1.54, 3.26, 17.47], [1.54, 2.17, 19.0], [6.15, 1.08, 19.01], [0.0, 13.04, 20.54], [1.54, 3.26, 20.51], [1.54, 2.21, 22.09], [6.14, 1.11, 22.04], [6.08, -0.01, 23.52], [1.61, 3.29, 23.52], [1.53, 6.3, 6.96], [6.15, 5.48, 6.72], [6.15, 4.35, 8.19], [1.54, 7.64, 8.23], [1.54, 6.52, 9.8], [6.15, 5.43, 9.78], [6.15, 4.35, 11.32], [1.54, 7.62, 11.32], [1.54, 6.53, 12.86], [0.0, 5.44, 12.86], [0.0, 4.35, 14.39], [1.54, 7.61, 14.39], [1.54, 6.53, 15.93], [0.0, 5.44, 15.93], [0.0, 4.35, 17.47], [1.54, 7.61, 17.47], [1.54, 6.53, 19.0], [-0.0, 5.45, 18.99], [0.01, 4.34, 20.51], [1.55, 7.61, 20.55], [1.57, 6.48, 22.08], [0.03, 5.44, 22.0], [0.15, 4.37, 23.56], [1.46, 7.56, 23.62], [1.53, 10.65, 6.96], [6.15, 9.83, 6.72], [6.15, 8.7, 8.19], [1.54, 11.99, 8.23], [1.54, 10.87, 9.8], [6.15, 9.79, 9.78], [6.15, 8.7, 11.32], [1.54, 11.97, 11.32], [1.54, 10.88, 12.86], [0.0, 9.79, 12.86], [0.0, 8.7, 14.39], [1.54, 11.96, 14.39], [1.54, 10.88, 15.93], [0.0, 9.79, 15.93], [0.0, 8.7, 17.47], [1.54, 11.96, 17.47], [1.55, 10.88, 19.02], [0.0, 9.8, 19.01], [6.15, 8.7, 20.52], [1.54, 11.95, 20.56], [1.51, 10.92, 22.17], [6.12, 9.85, 22.07], [6.15, 8.54, 23.29], [1.42, 12.04, 23.61], [4.61, 1.95, 6.96], [3.07, 1.13, 6.72], [3.08, 0.0, 8.19], [4.61, 3.29, 8.23], [4.61, 2.17, 9.8], [3.07, 1.08, 9.78], [3.08, 0.0, 11.32], [4.61, 3.27, 11.32], [4.61, 2.18, 12.86], [3.08, 1.09, 12.86], [3.08, 0.0, 14.39], [4.61, 3.26, 14.39], [4.61, 2.18, 15.93], [3.08, 1.09, 15.93], [3.08, 0.0, 17.47], [4.61, 3.26, 17.47], [4.61, 2.17, 19.01], [3.08, 1.08, 19.01], [3.07, 13.05, 20.56], [4.61, 3.27, 20.53], [4.64, 2.18, 22.05], [3.08, 1.13, 22.1], [2.92, 13.03, 23.56], [4.79, 3.24, 23.6], [4.61, 6.3, 6.96], [3.07, 5.48, 6.72], [3.08, 4.35, 8.19], [4.61, 7.64, 8.23], [4.61, 6.52, 9.8], [3.07, 5.43, 9.78], [3.08, 4.35, 11.32], [4.61, 7.62, 11.32], [4.61, 6.53, 12.86], [3.08, 5.44, 12.86], [3.08, 4.35, 14.39], [4.61, 7.61, 14.39], [4.61, 6.53, 15.93], [3.08, 5.44, 15.93], [3.08, 4.35, 17.47], [4.61, 7.61, 17.47], [4.61, 6.53, 19.01], [3.08, 5.44, 19.03], [3.08, 4.34, 20.58], [4.61, 7.62, 20.55], [4.65, 6.5, 22.08], [3.14, 5.42, 22.19], [3.13, 4.16, 23.72], [4.69, 7.59, 23.64], [4.61, 10.65, 6.96], [3.07, 9.83, 6.72], [3.08, 8.7, 8.19], [4.61, 11.99, 8.23], [4.61, 10.87, 9.8], [3.07, 9.79, 9.78], [3.08, 8.7, 11.32], [4.61, 11.97, 11.32], [4.61, 10.88, 12.86], [3.08, 9.79, 12.86], [3.08, 8.7, 14.39], [4.61, 11.96, 14.39], [4.61, 10.88, 15.93], [3.08, 9.79, 15.93], [3.08, 8.7, 17.47], [4.61, 11.96, 17.47], [4.61, 10.88, 19.02], [3.08, 9.79, 19.02], [3.07, 8.71, 20.57], [4.6, 11.95, 20.58], [4.55, 10.88, 22.16], [3.04, 9.76, 22.19], [3.05, 8.51, 23.65], [4.52, 12.05, 23.67], [3.77, 8.86, 48.75], [4.91, 0.92, 49.28], [0.47, 12.6, 47.9], [5.59, 10.08, 47.6], [0.91, 8.09, 47.2], [2.64, 12.65, 46.48], [3.91, 10.63, 45.9], [2.37, 8.81, 45.36], [0.74, 0.19, 44.68], [5.28, 11.24, 43.99], [0.73, 9.23, 43.29], [2.38, 0.57, 42.6], [3.89, 11.75, 42.07], [2.61, 9.74, 41.46], [0.81, 1.2, 40.85], [5.46, 12.38, 40.32], [0.74, 10.25, 39.63], [5.28, 8.24, 38.93], [3.81, 12.76, 38.24], [2.38, 10.62, 37.55], [3.89, 8.75, 37.02], [5.69, 0.21, 36.41], [0.81, 11.25, 35.8], [5.46, 9.38, 35.26], [3.82, 0.72, 34.57], [2.2, 11.77, 33.88], [3.81, 9.76, 33.18], [5.46, 1.1, 32.49], [0.82, 12.28, 31.96], [5.69, 10.27, 31.35], [0.81, 8.26, 30.74], [2.38, 12.91, 30.21], [3.99, 10.92, 29.42], [2.38, 8.86, 29.04], [0.81, 0.47, 28.16], [5.74, 11.28, 27.41], [0.95, 9.29, 27.14], [2.62, 0.43, 26.06], [4.22, 11.52, 25.57], [3.04, 9.41, 25.8], [0.69, 2.33, 48.75], [1.83, 7.44, 49.28], [3.55, 6.07, 47.9], [2.52, 3.55, 47.6], [3.98, 1.56, 47.2], [5.72, 6.13, 46.48], [0.83, 4.1, 45.9], [5.45, 2.28, 45.36], [3.82, 6.72, 44.68], [2.2, 4.71, 43.99], [3.81, 2.7, 43.29], [5.46, 7.09, 42.6], [0.82, 5.22, 42.07], [5.69, 3.21, 41.46], [3.89, 7.73, 40.85], [2.38, 5.85, 40.32], [3.82, 3.72, 39.63], [2.2, 1.71, 38.93], [0.73, 6.23, 38.24], [5.46, 4.1, 37.55], [0.82, 2.23, 37.02], [2.61, 6.74, 36.41], [3.89, 4.73, 35.8], [2.38, 2.86, 35.26], [0.74, 7.25, 34.57], [5.28, 5.24, 33.88], [0.73, 3.23, 33.18], [2.38, 7.62, 32.49], [3.89, 5.75, 31.96], [2.61, 3.74, 31.35], [3.89, 1.73, 30.74], [5.46, 6.39, 30.21], [0.51, 4.11, 29.88], [5.15, 2.28, 28.72], [3.63, 6.89, 27.65], [3.03, 4.69, 26.1], [3.84, 2.47, 26.61], [0.06, 7.11, 27.05], [6.17, 6.37, 24.82], [5.62, 2.08, 25.05]], "largest_force_eV_per_A": 0.021}, "notes_on_the_results": {"warnings": ["The joined cell has rearranged, moving an atom of Ga in AgGaSe₂ by 1.6 Å, and another search could end elsewhere.", "The crystals have begun to react or mix, and the values include that. These atoms have lost at least half of their shortest bonds to their own crystal, and are bonded to the other: 1 Se of AgGaSe₂ (from Ag to Si), 1 Ga of AgGaSe₂ (from Se to C) and 1 Se of AgGaSe₂ (from Ga to C)."]}, "run_times": ["structure search with the learned potential PET-MAD and D3 (224 atoms): 591 s on 16 vCPUs (Intel Xeon).", "r²SCAN+rVV10 potentials and edges of a bulk crystal in our DFT code, 2 runs (2 to 8 atoms): 6 to 7 s each on 16 vCPUs (Intel Xeon).", "HSE06 band edges of a bulk crystal in our DFT code, 2 runs (2 to 8 atoms): 8 to 15 s each on 16 vCPUs (AMD EPYC, Intel Xeon).", "r²SCAN+rVV10 relaxation of a slab in our DFT code, 5 runs (80 to 224 atoms): 181 to 2,276 s each on 16 vCPUs (Intel Xeon).", "r²SCAN+rVV10 single point of a slab in our DFT code, 5 runs (80 to 224 atoms): 65 to 639 s each on 16 vCPUs (Intel Xeon)."]}